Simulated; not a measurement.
{"material": "amorphous Si₆₄Al₂₈Ti₈ oxynitride with 12% N", "family": "silicate, aluminate and oxynitride glasses", "design": {"Al": 28, "Mg": 0, "Sr": 0, "La": 0, "Y": 0, "Sc": 0, "Ta": 0, "Ti": 8, "nitrogen": 12}, "nominal_atomic_percent": {"Si": 23.23, "Al": 10.16, "Ti": 2.9, "O": 56.05, "N": 7.64}, "method": "One small cell of this glass, which a learned potential quenched from the melt. r²SCAN in the DFT code relaxed the atoms without spin, in a cell whose volume the potential had set, and HSE06 was run on the result. A gap lies between a cell's highest filled and lowest empty levels at Γ, so tail and defect states count. The formation energy is from the elements' crystals and O₂ and N₂ molecules, with no correction. The quench is many orders of magnitude faster than any real melt's, and the glass has no hydrogen or pores, so a deposited film may be denser or lighter. This composition may crystallise, unmix or lose nitrogen when it is really melted.", "check_against_measurements": "None of these values has been checked against measurements.", "atoms_in_the_cell": {"Al": 8, "N": 6, "O": 43, "Si": 18, "Ti": 2}, "shows_crystalline_order": false, "formation_energy_ev_per_atom": -2.725, "r2scan_gap_ev": 2.953, "hse06_gap_ev": 4.178, "relaxation": {"converged": true, "steps": 13, "energy_change_ev": -0.183, "largest_force_left_ev_per_angstrom": 0.054}, "structure_from_the_learned_potential": {"cubic_cell_side_angstrom": 10.135, "positions_angstrom": {"Al": [[2.958, 9.69, 6.387], [7.775, 9.808, 0.013], [3.251, 4.951, 2.056], [6.904, 5.298, 4.778], [3.148, 1.888, 0.637], [4.511, 8.985, 4.034], [3.247, 2.448, 7.45], [0.751, 2.041, 9.428]], "N": [[1.839, 5.861, 1.247], [0.133, 8.025, 4.88], [8.751, 5.261, 5.025], [0.054, 3.691, 10.046], [2.774, 3.94, 6.404], [0.807, 0.257, 3.156]], "O": [[4.261, 8.141, 5.571], [7.168, 1.655, 2.436], [5.817, 8.068, 7.669], [9.05, 3.028, 3.507], [2.22, 2.382, 4.231], [4.845, 1.865, 0.197], [1.669, 8.743, 7.017], [4.993, 2.425, 7.76], [3.806, 6.353, 7.431], [4.895, 4.979, 1.583], [5.91, 9.988, 4.008], [1.389, 1.046, 0.605], [6.381, 6.935, 0.917], [6.435, 0.346, 8.952], [7.45, 4.309, 1.664], [9.712, 6.767, 2.378], [8.447, 9.633, 3.544], [7.965, 8.336, 9.367], [4.519, 8.201, 2.477], [8.095, 5.626, 8.981], [6.651, 6.233, 3.339], [6.576, 3.674, 4.135], [9.176, 0.224, 0.857], [2.606, 3.583, 1.031], [2.065, 5.028, 8.788], [3.341, 4.774, 3.772], [10.025, 1.321, 8.131], [4.104, 10.016, 7.674], [7.217, 2.799, 9.334], [0.913, 4.559, 4.343], [5.999, 6.04, 6.009], [9.848, 0.357, 5.66], [1.343, 6.2, 6.459], [10.008, 2.877, 6.05], [2.07, 1.229, 6.605], [10.09, 6.859, 9.879], [4.784, 8.767, 9.996], [1.114, 8.611, 1.226], [3.317, 1.078, 2.225], [2.466, 2.286, 9.012], [9.424, 7.461, 7.424], [3.121, 10.031, 4.561], [6.699, 9.464, 1.502]], "Si": [[0.672, 7.058, 1.172], [5.496, 8.275, 1.219], [8.839, 7.104, 8.889], [6.291, 5.638, 1.915], [2.442, 3.897, 4.745], [1.554, 4.576, 0.13], [2.52, 5.38, 7.274], [0.609, 7.673, 6.522], [0.407, 1.427, 6.624], [7.506, 3.135, 2.964], [5.799, 1.991, 9.07], [9.617, 3.819, 4.819], [4.998, 7.098, 6.628], [7.077, 0.115, 2.973], [2.371, 0.954, 3.494], [5.244, 9.298, 8.527], [0.526, 10.106, 1.472], [9.898, 9.617, 4.297]], "Ti": [[9.987, 6.33, 4.116], [8.352, 4.104, 9.917]]}}, "structure_relaxed_by_dft": {"cubic_cell_side_angstrom": 10.135, "positions_angstrom": {"Al": [[3.01, 9.726, 6.377], [7.765, 9.826, 10.12], [3.243, 4.925, 1.979], [6.912, 5.348, 4.781], [3.152, 1.879, 0.593], [4.533, 8.985, 4.029], [3.282, 2.48, 7.433], [0.741, 1.998, 9.393]], "N": [[1.858, 5.867, 1.129], [0.01, 8.109, 5.113], [8.758, 5.266, 5.061], [0.038, 3.65, 9.991], [2.805, 3.949, 6.342], [0.846, 0.102, 3.074]], "O": [[4.269, 8.173, 5.584], [7.143, 1.685, 2.436], [5.796, 8.064, 7.684], [9.034, 2.99, 3.55], [2.182, 2.329, 4.176], [4.858, 1.891, 0.172], [1.767, 8.789, 7.11], [5.03, 2.508, 7.748], [3.757, 6.375, 7.403], [4.908, 4.933, 1.564], [5.919, 10.002, 3.995], [1.41, 0.977, 0.546], [6.339, 6.922, 0.914], [6.464, 0.376, 8.926], [7.48, 4.346, 1.668], [10.032, 6.801, 2.735], [8.45, 9.656, 3.521], [7.96, 8.322, 9.376], [4.51, 8.208, 2.465], [7.963, 5.577, 8.819], [6.614, 6.277, 3.342], [6.576, 3.73, 4.118], [9.151, 0.307, 0.796], [2.586, 3.576, 0.951], [1.933, 5.055, 8.668], [3.309, 4.744, 3.698], [10.053, 1.256, 8.085], [4.154, 10.092, 7.663], [7.248, 2.819, 9.366], [0.913, 4.498, 4.352], [5.972, 6.052, 6.013], [9.915, 0.487, 5.537], [1.361, 6.279, 6.296], [10.035, 2.935, 6.116], [2.124, 1.266, 6.584], [9.609, 6.476, 0.205], [4.799, 8.814, 9.992], [0.883, 8.531, 0.978], [3.324, 1.072, 2.184], [2.461, 2.302, 8.975], [9.726, 7.378, 7.799], [3.124, 10.024, 4.538], [6.711, 9.47, 1.491]], "Si": [[0.61, 6.964, 1.279], [5.498, 8.28, 1.214], [8.77, 7.001, 9.035], [6.271, 5.639, 1.932], [2.445, 3.848, 4.684], [1.533, 4.57, 0.044], [2.494, 5.389, 7.184], [0.659, 7.767, 6.666], [0.458, 1.468, 6.596], [7.511, 3.161, 2.971], [5.823, 2.04, 9.059], [9.604, 3.808, 4.838], [4.984, 7.107, 6.632], [7.073, 0.144, 2.957], [2.367, 0.899, 3.435], [5.26, 9.329, 8.519], [0.49, 10.055, 1.382], [9.885, 9.608, 4.288]], "Ti": [[0.044, 6.32, 4.449], [8.363, 4.167, 9.903]]}}, "run_times": ["a learned potential's quench at 7 K/ps in LAMMPS, 4 melts to a run, 4 runs (397 to 402 atoms): 3,703 to 4,072 s each on 4 vCPUs (AMD EPYC).", "a learned potential's quench of 6 small cells in LAMMPS (80 atoms): 193 s on 4 vCPUs (AMD EPYC).", "r²SCAN relaxation, 6 runs (77 to 80 atoms): 20 to 100 s each on 16 vCPUs (AMD EPYC, Intel Xeon).", "r²SCAN single point, 6 runs (77 to 80 atoms): 5 to 13 s each on 16 vCPUs (AMD EPYC, Intel Xeon).", "HSE06 single point, 6 runs (77 to 80 atoms): 12 to 29 s each on 16 vCPUs (AMD EPYC, Intel Xeon)."]}